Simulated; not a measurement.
{"formula": "Fr2Mg3S4", "space_group": "Ibam", "property": "Bader charges", "method": {"name": "r²SCAN+rVV10, with Bader's analysis of the density", "program": "our DFT code", "known_error": "In our tests on over 100 crystals, our DFT code's and VASP's mean charges of an element differed by 0.01 e in the median, and by about 0.3 e at most, in perchlorates, where our DFT code's match a calculation with all the electrons."}, "notes": ["A Bader charge is not an oxidation state: in a salt it's usually smaller, and in an alloy it also counts how the atoms share the space.", "Our own script averages the atoms' charges, and gives any maximum of the density on a bond between two like atoms of a non-metal or metalloid to those atoms.", "The values leave out spin–orbit coupling.", "The remaining notes are on the crystal's structure and ground state.", "Nearly all the compounds of Fr from which the hull is built are copies of like elements' compounds, so a missing competing phase is likelier than usual.", "The gap in r²SCAN+rVV10 is typically 20 to 30% too narrow, by our tests."], "structure": {"cell": {"a": 6.09, "b": 11.631, "c": 14.414}, "sites": [["Fr", "8j", 0.2349, 0.3806, 0], ["Mg", "4a", 0, 0, 0.25], ["Mg", "8g", 0, 0.2739, 0.25], ["S", "16k", 0.2174, 0.1348, 0.1561]], "relaxed_in": "r²SCAN+rVV10", "starting_structure": "a guess, made by putting other elements into another crystal's structure, with its cell estimated from like compounds, by learned potentials and a fit to DFT's volumes"}, "values": {"mean_charges_e": {"Fr": 0.82, "Mg": 1.66, "S": -1.66}, "mean_basin_volumes_Å3": {"Fr": 40.2, "Mg": 6.3, "S": 39.0}}, "ground_state": {"method": "r²SCAN+rVV10", "program": "our DFT code", "energy_above_hull_meV_per_atom": 0, "magnetic_order": "none"}, "run_times": {"this_property": ["Our DFT code, r²SCAN+rVV10 single point with Bader charges (18 atoms, 80 k-points): 22 s on 16 vCPUs (Intel Xeon)."]}}